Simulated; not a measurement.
{"series": "Pairs of Zn on a site of Al with a defect on a site of O in α-Al2O3, at the charge 0", "what_changes": "the partner", "about": "These values are gathered from the members' own records, and the series may have further members that aren't given here. A pair of members is compared in the methods that have both. The methods disagree on it if two put it in opposite orders, each by more than any stated margin, and it's otherwise too close to tell if one is within that margin. Signs are counted likewise. A percentage is null where the mean size is within the margin. Agreement between methods doesn't show that they're right.", "quantities": [{"quantity": "the relaxation volume, in Å³", "methods_and_checks": ["Plane-wave PAW DFT, from supercells' stresses, with each method on its own lattice. Against measurements, and as a share of their mean size, HSE06 missed the volumes of 12 dopants in Si, Ge, GaAs and diamond by 20% on average, the pressure shifts of 16 levels in Si, Ge, GaAs and InP by 19%, and the traceless dipoles of 6 defects in Si and diamond by 26%, with every clear sign right. Most of those levels' shifts are largely the band's own. No other host was checked, and so no oxide or nitride."], "members": [{"member": "Cl on a site of O", "HSE06": 16.1, "DD-r²SCAN": 15.8, "r²SCAN": 16.0}, {"member": "F on a site of O", "HSE06": 6.1, "DD-r²SCAN": 5.7, "r²SCAN": 5.8, "HSEsol": 5.6}, {"member": "N on a site of O", "HSE06": 7.8, "DD-r²SCAN": 7.8, "r²SCAN": 7.0}, {"member": "a vacancy of O", "HSE06": 3.4, "DD-r²SCAN": 3.2, "r²SCAN": 3.1}], "agreement": {"margin": 0.7, "all methods": {"on_each_member's_sign": {"agree": 4, "disagree": 0}, "on_each_pair's_order": {"agree": 6, "disagree": 0}}, "DD-r²SCAN against HSE06": {"on_each_member's_sign": {"agree": 4, "disagree": 0}, "on_each_pair's_order": {"agree": 6, "disagree": 0}, "mean_difference": -0.225, "mean_absolute_difference_as_percent_of_the_mean_size": 2.7, "mean_absolute_difference_in_changes_between_members_as_percent_of_their_mean_size": 3.3}, "r²SCAN against HSE06": {"on_each_member's_sign": {"agree": 4, "disagree": 0}, "on_each_pair's_order": {"agree": 6, "disagree": 0}, "mean_difference": -0.375, "mean_absolute_difference_as_percent_of_the_mean_size": 4.5, "mean_absolute_difference_in_changes_between_members_as_percent_of_their_mean_size": 5.3}}}]}